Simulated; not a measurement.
{"material": "F-43m NbFeSb(110) on P6₃/mmc AgCoO₂(10-10)", "family": "junctions of semiconductors and insulators", "design": {"substrate": "AgCoO2", "film": "NbFeSb", "fit": 1}, "method": "One abrupt interface between two stoichiometric slabs in vacuum, at 0 K, with the film strained to the substrate. Indices are on the axes of each space group's standard setting. Each crystal was relaxed beforehand in r²SCAN+rVV10 in VASP. The learned potential PET-MAD ranked its faces and endings, and with D3 chose the arrangement, and but for magnetic metals and some other magnets set the film's thinning and inner displacements and each slab's far face, which DFT holds as they are. r²SCAN+rVV10 in our DFT code (PAW, 480 eV, dipole correction) relaxed up to 6 Å on each side of the interface, and the same atoms of each slab alone, for up to three pairs of endings. The values are those of the pair with the highest work of separation less the cost of its two cuts, which is the potential's less what the bare slabs gain in DFT. Band edges are those of the unstrained bulk crystals in HSE06, plus any spin–orbit shift from r²SCAN in VASP, lined up by the atoms' potentials in each slab's middle, and followed to the interface along any field there.", "check_against_measurements": {"summary": "The valence offsets were compared with published measurements on 103 pairs, whatever face was measured, and the conduction offsets on 40, many of them derived from measured gaps. They were 0.91 and 0.93 eV off (root mean square). Half of the valence offsets were within 0.38 eV, but 19 missed by over 1 eV, and the worst by 3.9 eV. Sorted afterwards, those with a face that is said to be made neutral by a partly filled plane, or with a warning of a field, did no better than predicting no change, and those with a gap of over 6 eV were about 1.2 eV off. The work and the dipole are unchecked. About a fifth of the library was added after this comparison: most of its magnets, ordered alloys and semimetals, every crystal of over 24 atoms, and those with Pr, Nd or a noble gas.", "properties": {"valence offset": {"bar": "missed, with a mean error in a change of 0.92 eV, against a bar of 0.35 and 1.76 for predicting no change", "least_change_taken_as_resolved": "0.95 eV"}, "conduction offset": {"bar": "missed, with a mean error in a change of 0.70 eV, against a bar of 0.35 and 1.42 for predicting no change", "least_change_taken_as_resolved": "0.95 eV"}}}, "known_limit": "Our DFT code often warns that a k-mesh, which is shifted off Γ, lacks the crystal's symmetry. For 107 bulk crystals with that warning, the HSE06 gaps were within 0.1 eV of VASP's. Its effect on the slabs is untested.", "warnings": ["Nothing tests how far the two crystals would react in time, or whether this interface could be grown. Other faces, endings or oxygen contents can give very different values."], "caution": "Some of these results are doubtful; see the notes after them.", "substrate": {"formula": "AgCoO2", "space_group": "P6_3/mmc", "lattice_lengths_A": [2.853, 2.853, 12.242], "face": "(10-10)", "cells_in_the_ending": 1, "outer_planes_before_relaxing": "AgO₂, Co₂ at 0.8 Å, AgO₂ at 1.6 Å, AgO₂ at 2.5 Å", "on_the_relaxed_bare_face": "each element's outermost atom lies at a depth of 0.0 Å for Ag, 0.1 Å for O and 0.9 Å for Co", "hse06_gap_eV": 2.8, "r2scan_rvv10_gap_without_spin_orbit_coupling_eV": 1.12, "spin_orbit_coupling_included": true, "bare_ionisation_energy_eV": 6.59, "bare_electron_affinity_eV": 3.8}, "film": {"formula": "NbFeSb", "space_group": "F-43m", "lattice_lengths_A": [5.91, 5.91, 5.91], "face": "(110)", "cells_in_the_ending": 1, "outer_planes_before_relaxing": "NbFeSb, NbFeSb at 2.1 Å", "on_the_relaxed_bare_face": "each element's outermost atom lies at a depth of 0.0 Å for Sb, 0.3 Å for Nb and 0.4 Å for Fe", "note": "The lattice lengths are the unstrained crystal's, and the bare levels the strained film's.", "hse06_gap_eV": 1.26, "r2scan_rvv10_gap_without_spin_orbit_coupling_eV": 0.75, "spin_orbit_coupling_included": true, "bare_ionisation_energy_eV": 4.69, "bare_electron_affinity_eV": 3.44}, "fit": "3 cells of NbFeSb(110) on 2 of AgCoO₂(10-10), with [001] along [1-210], in 69.9 Å² and 243 atoms; the film is strained by −2.4% and −3.5% in the plane and +2.4% along its normal", "values": {"valence_offset_eV": 1.04, "conduction_offset_eV": -0.5, "work_of_separation_J_per_m2": 1.81, "shortest_distance_across_A": 1.86, "interface_dipole_eV": -0.86, "alignment": "straddling (type I), with the lower conduction edge in NbFeSb and the higher valence edge in NbFeSb"}, "standard_errors": {}, "definitions": {"valence_offset_eV": "The film's valence edge less the substrate's.", "conduction_offset_eV": "The film's conduction edge less the substrate's.", "work_of_separation_J_per_m2": "The energy to part the interface into two relaxed slabs, with the film still strained.", "shortest_distance_across_A": "The shortest distance between an atom of the substrate and one of the film.", "interface_dipole_eV": "How far joining raises the film's levels against the substrate's, from where a common vacuum level puts them."}, "search": ["the learned potential PET-MAD, with D3's dispersion, relaxed 32 placings, and has a work of separation of 1.71 J/m² for this one", "AgCoO₂ ends, before relaxing and in one cell of its face, in AgO₂, Co₂ at 0.8 Å, AgO₂ at 1.6 Å, AgO₂ at 2.5 Å", "NbFeSb ends, before relaxing and in one cell of its face, in NbFeSb, NbFeSb at 2.1 Å"], "other_endings": [], "bonding": "shortest distance across 1.86 Å (Fe–O, the film's atom first); contacts within 1.17 times their covalent radii and 0.7 Å of both atoms' shortest: Fe–O 2.9 per nm² at 1.86–2.04 Å, Nb–O 2.9 per nm² at 1.92–1.99 Å, Fe–Ag 2.9 per nm² at 2.53–2.63 Å, Sb–Co 2.9 per nm² at 2.78–2.99 Å, Sb–Ag 4.3 per nm² at 2.85–3.05 Å, Nb–Ag 1.4 per nm² at 3.09 Å, Nb–Co 1.4 per nm² at 3.11 Å", "structure": {"cell_A": [[5.706, 0.0, 0.0], [0.0, 12.242, 0.0], [0.0, 0.0, 60.48]], "symbols": "Ag O O Co Co Ag O O Ag O O Co Co Ag O O Ag O O Co Co Ag O O Ag O O Co Co Ag O O Ag O O Co Co Ag O O Ag O O Co Co Ag O O Ag O O Co Co Ag O O Ag O O Co Co Ag O O Ag O O Co Co Ag O O Ag O O Co Co Ag O O Ag O O Co Co Ag O O Ag O O Co Co Ag O O Ag O O Co Co Ag O O Ag O O Co Co Ag O O Ag O O Co Co Ag O O Ag O O Co Co Ag O O Ag O O Co Co Ag O O Ag O O Co Co Ag O O Nb Fe Sb Nb Fe Sb Nb Fe Sb Nb Fe Sb Nb Fe Sb Nb Fe Sb Nb Fe Sb Nb Fe Sb Nb Fe Sb Nb Fe Sb Nb Fe Sb Nb Fe Sb Nb Fe Sb Nb Fe Sb Nb Fe Sb Nb Fe Sb Nb Fe Sb Nb Fe Sb Nb Fe Sb Nb Fe Sb Nb Fe Sb Nb Fe Sb Nb Fe Sb Nb Fe Sb Nb Fe Sb Nb Fe Sb Nb Fe Sb Nb Fe Sb Nb Fe Sb Nb Fe Sb Nb Fe Sb Nb Fe Sb Nb Fe Sb", "substrate_atoms": 144, "positions_from_the_learned_potential_A": [[1.43, 3.07, 7.86], [1.42, 0.99, 7.95], [1.43, 5.14, 7.95], [5.7, 0.13, 8.74], [0.0, 6.0, 8.74], [1.43, 9.18, 9.45], [1.42, 11.29, 9.49], [1.43, 7.08, 9.49], [0.0, 3.06, 10.33], [5.71, 0.92, 10.39], [0.0, 5.2, 10.39], [1.42, 12.21, 11.18], [1.43, 6.15, 11.18], [0.0, 9.18, 11.96], [0.0, 11.28, 12.0], [0.0, 7.09, 12.0], [1.43, 3.06, 12.8], [1.43, 0.94, 12.81], [1.43, 5.18, 12.81], [0.0, 0.0, 13.64], [0.0, 6.12, 13.64], [1.43, 9.18, 14.46], [1.43, 11.28, 14.46], [1.43, 7.08, 14.46], [0.0, 3.06, 15.28], [0.0, 0.96, 15.28], [0.0, 5.16, 15.28], [1.43, 0.0, 16.11], [1.43, 6.12, 16.11], [2.85, 9.18, 16.93], [2.85, 11.28, 16.93], [2.85, 7.08, 16.93], [1.43, 3.06, 17.76], [1.43, 0.96, 17.76], [1.43, 5.16, 17.76], [0.0, 0.0, 18.58], [0.0, 6.12, 18.58], [1.43, 9.18, 19.4], [1.43, 11.28, 19.4], [1.43, 7.08, 19.4], [0.0, 3.06, 20.23], [0.0, 0.96, 20.23], [0.0, 5.16, 20.23], [1.43, 0.0, 21.05], [1.43, 6.12, 21.05], [2.85, 9.18, 21.87], [2.85, 11.28, 21.87], [2.85, 7.08, 21.87], [1.43, 3.06, 22.7], [1.43, 0.96, 22.7], [1.43, 5.16, 22.7], [0.0, 0.0, 23.52], [0.0, 6.12, 23.52], [1.4, 9.18, 24.27], [1.43, 11.29, 24.33], [1.43, 7.07, 24.35], [0.01, 3.07, 25.26], [0.01, 0.97, 25.15], [0.01, 5.17, 25.19], [1.44, 0.03, 25.96], [1.43, 6.11, 26.01], [2.81, 9.2, 26.63], [2.88, 11.34, 26.8], [2.86, 7.06, 26.84], [1.18, 3.05, 28.53], [1.5, 1.02, 27.55], [1.48, 5.16, 27.66], [0.06, 0.2, 28.38], [0.05, 6.07, 28.52], [1.24, 9.23, 28.85], [1.36, 11.4, 29.23], [1.42, 7.02, 29.24], [4.28, 3.07, 7.86], [4.28, 0.99, 7.95], [4.28, 5.14, 7.95], [2.85, 0.13, 8.74], [2.86, 6.0, 8.74], [4.28, 9.18, 9.45], [4.28, 11.29, 9.49], [4.28, 7.08, 9.49], [2.85, 3.06, 10.33], [2.85, 0.92, 10.39], [2.86, 5.2, 10.39], [4.28, 12.21, 11.18], [4.28, 6.15, 11.18], [2.85, 9.18, 11.96], [2.85, 11.28, 12.0], [2.86, 7.09, 12.0], [4.28, 3.06, 12.8], [4.28, 0.94, 12.81], [4.28, 5.18, 12.81], [2.85, 0.0, 13.64], [2.85, 6.12, 13.64], [4.28, 9.18, 14.46], [4.28, 11.28, 14.46], [4.28, 7.08, 14.46], [2.85, 3.06, 15.28], [2.85, 0.96, 15.28], [2.85, 5.16, 15.28], [4.28, 0.0, 16.11], [4.28, 6.12, 16.11], [5.71, 9.18, 16.93], [5.71, 11.28, 16.93], [5.71, 7.08, 16.93], [4.28, 3.06, 17.76], [4.28, 0.96, 17.76], [4.28, 5.16, 17.76], [2.85, 0.0, 18.58], [2.85, 6.12, 18.58], [4.28, 9.18, 19.4], [4.28, 11.28, 19.4], [4.28, 7.08, 19.4], [2.85, 3.06, 20.23], [2.85, 0.96, 20.23], [2.85, 5.16, 20.23], [4.28, 0.0, 21.05], [4.28, 6.12, 21.05], [5.71, 9.18, 21.87], [5.71, 11.28, 21.87], [5.71, 7.08, 21.87], [4.28, 3.06, 22.7], [4.28, 0.96, 22.7], [4.28, 5.16, 22.7], [2.85, 0.0, 23.52], [2.85, 6.12, 23.52], [4.25, 9.18, 24.26], [4.28, 11.3, 24.34], [4.28, 7.07, 24.35], [2.84, 3.07, 25.23], [2.86, 0.98, 25.14], [2.86, 5.16, 25.18], [4.28, 0.04, 25.96], [4.29, 6.11, 26.01], [5.61, 9.2, 26.61], [5.7, 11.33, 26.77], [0.0, 7.07, 26.8], [4.18, 3.12, 27.79], [4.27, 1.05, 27.58], [4.29, 5.18, 27.68], [2.88, 0.13, 28.47], [2.88, 6.12, 28.49], [4.07, 9.53, 28.99], [4.4, 11.68, 29.36], [4.4, 7.09, 29.37], [5.38, 0.23, 52.31], [1.03, 2.27, 52.26], [2.57, 0.23, 52.62], [2.49, 2.27, 50.36], [3.93, 0.23, 50.28], [5.35, 2.27, 50.22], [5.34, 0.23, 48.12], [1.05, 2.27, 48.11], [2.51, 0.23, 48.18], [2.48, 2.27, 46.01], [3.89, 0.23, 46.01], [5.35, 2.27, 46.01], [5.33, 0.23, 43.87], [1.04, 2.27, 43.87], [2.5, 0.23, 43.87], [2.48, 2.27, 41.73], [3.89, 0.23, 41.73], [5.35, 2.27, 41.73], [5.33, 0.23, 39.59], [1.04, 2.27, 39.59], [2.5, 0.23, 39.59], [2.48, 2.27, 37.45], [3.89, 0.23, 37.45], [5.35, 2.27, 37.45], [5.33, 0.22, 35.31], [1.03, 2.28, 35.33], [2.49, 0.26, 35.33], [2.44, 2.35, 33.21], [3.87, 0.24, 33.22], [5.31, 2.26, 33.18], [5.26, 0.16, 31.02], [0.9, 2.35, 31.08], [2.43, 0.43, 31.15], [5.38, 4.31, 52.31], [1.03, 6.35, 52.26], [2.57, 4.31, 52.62], [2.49, 6.35, 50.36], [3.93, 4.31, 50.28], [5.35, 6.35, 50.22], [5.34, 4.31, 48.12], [1.05, 6.35, 48.11], [2.51, 4.31, 48.18], [2.48, 6.35, 46.01], [3.89, 4.31, 46.01], [5.35, 6.35, 46.01], [5.33, 4.31, 43.87], [1.04, 6.35, 43.87], [2.5, 4.31, 43.87], [2.48, 6.35, 41.73], [3.89, 4.31, 41.73], [5.35, 6.35, 41.73], [5.33, 4.31, 39.59], [1.04, 6.35, 39.59], [2.5, 4.31, 39.59], [2.48, 6.35, 37.45], [3.89, 4.31, 37.45], [5.35, 6.35, 37.45], [5.33, 4.3, 35.32], [1.06, 6.34, 35.33], [2.5, 4.32, 35.33], [2.54, 6.3, 33.13], [3.9, 4.31, 33.18], [5.42, 6.29, 33.19], [5.4, 4.3, 30.98], [1.12, 6.34, 30.97], [2.62, 4.23, 30.83], [5.38, 8.39, 52.31], [1.03, 10.43, 52.26], [2.57, 8.39, 52.62], [2.49, 10.43, 50.36], [3.93, 8.39, 50.28], [5.35, 10.43, 50.22], [5.34, 8.39, 48.12], [1.05, 10.43, 48.11], [2.51, 8.39, 48.18], [2.48, 10.43, 46.01], [3.89, 8.39, 46.01], [5.35, 10.43, 46.01], [5.33, 8.39, 43.87], [1.04, 10.43, 43.87], [2.5, 8.39, 43.87], [2.48, 10.43, 41.73], [3.89, 8.39, 41.73], [5.35, 10.43, 41.73], [5.33, 8.39, 39.59], [1.04, 10.43, 39.59], [2.5, 8.39, 39.59], [2.48, 10.43, 37.45], [3.89, 8.39, 37.45], [5.35, 10.43, 37.45], [5.36, 8.39, 35.31], [1.05, 10.43, 35.32], [2.52, 8.38, 35.3], [2.46, 10.5, 33.23], [3.97, 8.33, 33.22], [5.34, 10.39, 33.14], [5.25, 8.02, 30.92], [1.03, 10.58, 31.08], [2.48, 8.52, 31.26]], "relaxed_positions_A": [[1.43, 3.07, 7.86], [1.42, 0.99, 7.95], [1.43, 5.14, 7.95], [5.7, 0.13, 8.74], [0.0, 6.0, 8.74], [1.43, 9.18, 9.45], [1.42, 11.29, 9.49], [1.43, 7.08, 9.49], [0.0, 3.06, 10.33], [5.71, 0.92, 10.39], [0.0, 5.2, 10.39], [1.42, 12.21, 11.18], [1.43, 6.15, 11.18], [0.0, 9.18, 11.96], [0.0, 11.28, 12.0], [0.0, 7.09, 12.0], [1.43, 3.06, 12.8], [1.43, 0.94, 12.81], [1.43, 5.18, 12.81], [0.0, 0.0, 13.64], [0.0, 6.12, 13.64], [1.43, 9.18, 14.46], [1.43, 11.28, 14.46], [1.43, 7.08, 14.46], [0.0, 3.06, 15.28], [0.0, 0.96, 15.28], [0.0, 5.16, 15.28], [1.43, 0.0, 16.11], [1.43, 6.12, 16.11], [2.85, 9.18, 16.93], [2.85, 11.28, 16.93], [2.85, 7.08, 16.93], [1.43, 3.06, 17.76], [1.43, 0.96, 17.76], [1.43, 5.16, 17.76], [0.0, 0.0, 18.58], [0.0, 6.12, 18.58], [1.43, 9.18, 19.4], [1.43, 11.28, 19.4], [1.43, 7.08, 19.4], [0.0, 3.06, 20.23], [0.0, 0.96, 20.23], [0.0, 5.16, 20.23], [1.43, 0.0, 21.05], [1.43, 6.12, 21.05], [2.85, 9.18, 21.87], [2.85, 11.28, 21.87], [2.85, 7.08, 21.87], [1.43, 3.06, 22.7], [1.43, 0.96, 22.7], [1.43, 5.16, 22.7], [0.0, 0.0, 23.52], [0.0, 6.12, 23.52], [1.39, 9.18, 24.3], [1.43, 11.28, 24.33], [1.42, 7.08, 24.35], [-0.0, 3.08, 25.27], [0.03, 0.98, 25.14], [-0.01, 5.18, 25.18], [1.46, 0.03, 25.96], [1.41, 6.12, 26.01], [2.74, 9.21, 26.74], [2.9, 11.35, 26.83], [2.83, 7.09, 26.83], [1.04, 3.04, 28.55], [1.55, 1.11, 27.48], [1.44, 5.15, 27.66], [0.12, 0.35, 28.36], [0.02, 6.09, 28.51], [0.98, 9.33, 28.95], [1.42, 11.52, 29.2], [1.4, 7.04, 29.2], [4.28, 3.07, 7.86], [4.28, 0.99, 7.95], [4.28, 5.14, 7.95], [2.85, 0.13, 8.74], [2.86, 6.0, 8.74], [4.28, 9.18, 9.45], [4.28, 11.29, 9.49], [4.28, 7.08, 9.49], [2.85, 3.06, 10.33], [2.85, 0.92, 10.39], [2.86, 5.2, 10.39], [4.28, 12.21, 11.18], [4.28, 6.15, 11.18], [2.85, 9.18, 11.96], [2.85, 11.28, 12.0], [2.86, 7.09, 12.0], [4.28, 3.06, 12.8], [4.28, 0.94, 12.81], [4.28, 5.18, 12.81], [2.85, 0.0, 13.64], [2.85, 6.12, 13.64], [4.28, 9.18, 14.46], [4.28, 11.28, 14.46], [4.28, 7.08, 14.46], [2.85, 3.06, 15.28], [2.85, 0.96, 15.28], [2.85, 5.16, 15.28], [4.28, 0.0, 16.11], [4.28, 6.12, 16.11], [5.71, 9.18, 16.93], [5.71, 11.28, 16.93], [5.71, 7.08, 16.93], [4.28, 3.06, 17.76], [4.28, 0.96, 17.76], [4.28, 5.16, 17.76], [2.85, 0.0, 18.58], [2.85, 6.12, 18.58], [4.28, 9.18, 19.4], [4.28, 11.28, 19.4], [4.28, 7.08, 19.4], [2.85, 3.06, 20.23], [2.85, 0.96, 20.23], [2.85, 5.16, 20.23], [4.28, 0.0, 21.05], [4.28, 6.12, 21.05], [5.71, 9.18, 21.87], [5.71, 11.28, 21.87], [5.71, 7.08, 21.87], [4.28, 3.06, 22.7], [4.28, 0.96, 22.7], [4.28, 5.16, 22.7], [2.85, 0.0, 23.52], [2.85, 6.12, 23.52], [4.23, 9.18, 24.28], [4.28, 11.29, 24.34], [4.27, 7.08, 24.34], [2.83, 3.07, 25.23], [2.87, 0.97, 25.13], [2.84, 5.18, 25.18], [4.3, 0.05, 25.97], [4.27, 6.13, 26.0], [5.54, 9.22, 26.65], [5.72, 11.37, 26.83], [-0.02, 7.08, 26.81], [4.1, 3.15, 27.77], [4.3, 1.11, 27.52], [4.25, 5.2, 27.65], [2.91, 0.23, 28.45], [2.83, 6.13, 28.47], [3.86, 9.71, 29.16], [4.48, 11.82, 29.38], [4.3, 7.08, 29.3], [5.49, 0.3, 52.35], [1.14, 2.33, 52.29], [2.68, 0.29, 52.65], [2.59, 2.34, 50.39], [4.04, 0.3, 50.31], [5.46, 2.34, 50.25], [5.45, 0.3, 48.15], [1.16, 2.33, 48.15], [2.61, 0.29, 48.21], [2.58, 2.33, 46.04], [4.0, 0.29, 46.04], [5.46, 2.34, 46.04], [5.44, 0.29, 43.9], [1.15, 2.33, 43.9], [2.6, 0.29, 43.9], [2.58, 2.33, 41.76], [4.0, 0.29, 41.76], [5.46, 2.34, 41.76], [5.44, 0.29, 39.62], [1.15, 2.33, 39.62], [2.6, 0.29, 39.62], [2.58, 2.33, 37.48], [4.0, 0.29, 37.48], [5.46, 2.34, 37.48], [5.43, 0.27, 35.33], [1.13, 2.36, 35.35], [2.59, 0.33, 35.37], [2.52, 2.43, 33.23], [3.99, 0.28, 33.24], [5.4, 2.32, 33.23], [5.33, 0.26, 31.05], [0.95, 2.4, 31.1], [2.53, 0.54, 31.19], [5.49, 4.38, 52.35], [1.14, 6.41, 52.29], [2.68, 4.38, 52.65], [2.59, 6.42, 50.39], [4.04, 4.38, 50.31], [5.46, 6.42, 50.25], [5.45, 4.38, 48.15], [1.16, 6.41, 48.15], [2.61, 4.38, 48.21], [2.58, 6.41, 46.04], [4.0, 4.37, 46.04], [5.46, 6.42, 46.04], [5.44, 4.37, 43.9], [1.15, 6.42, 43.9], [2.6, 4.38, 43.9], [2.58, 6.41, 41.76], [4.0, 4.37, 41.76], [5.46, 6.42, 41.76], [5.44, 4.37, 39.62], [1.15, 6.42, 39.62], [2.6, 4.38, 39.62], [2.58, 6.41, 37.48], [4.0, 4.37, 37.48], [5.46, 6.42, 37.48], [5.43, 4.37, 35.36], [1.15, 6.41, 35.34], [2.6, 4.39, 35.37], [2.61, 6.34, 33.14], [3.98, 4.38, 33.19], [5.5, 6.36, 33.23], [5.43, 4.31, 31.04], [1.13, 6.39, 30.92], [2.67, 4.27, 30.81], [5.49, 8.46, 52.35], [1.14, 10.5, 52.29], [2.68, 8.46, 52.65], [2.59, 10.5, 50.39], [4.04, 8.46, 50.31], [5.46, 10.5, 50.25], [5.45, 8.46, 48.15], [1.16, 10.5, 48.15], [2.61, 8.46, 48.21], [2.58, 10.5, 46.04], [4.0, 8.46, 46.04], [5.46, 10.5, 46.04], [5.44, 8.45, 43.9], [1.15, 10.5, 43.9], [2.6, 8.46, 43.9], [2.58, 10.5, 41.76], [4.0, 8.46, 41.76], [5.46, 10.5, 41.76], [5.44, 8.45, 39.62], [1.15, 10.5, 39.62], [2.6, 8.46, 39.62], [2.58, 10.5, 37.48], [4.0, 8.46, 37.48], [5.46, 10.5, 37.48], [5.45, 8.45, 35.33], [1.14, 10.5, 35.32], [2.62, 8.44, 35.33], [2.59, 10.57, 33.26], [4.0, 8.39, 33.18], [5.45, 10.43, 33.13], [5.12, 7.89, 30.84], [1.19, 10.71, 31.05], [2.38, 8.56, 31.31]], "largest_force_eV_per_A": 0.073}, "notes_on_the_results": {"warnings": ["The slab of NbFeSb carries a field, by which its levels are put 0.20 eV lower at the interface than in its middle. The values are less sure for that.", "Alone, the slab of NbFeSb has states deep in its gap, as a face that isn't fully reconstructed does. Its bare levels, the dipole and the work may therefore be far from a real surface's, and so may the line-up where the crystals hardly bond.", "The joined cell has next to no gap in r²SCAN, so the offsets depend on how the states there are filled."]}, "run_times": ["structure search with the learned potential PET-MAD and D3 (243 atoms): 443 s on 16 vCPUs (Intel Xeon).", "r²SCAN+rVV10 potentials and edges of a bulk crystal in our DFT code, 2 runs (3 to 8 atoms): 3 to 4 s each on 16 vCPUs (AMD EPYC).", "HSE06 band edges of a bulk crystal in our DFT code, 2 runs (3 to 8 atoms): 9 to 11 s each on 16 vCPUs (AMD EPYC).", "r²SCAN+rVV10 relaxation of a slab in our DFT code, 3 runs (99 to 243 atoms): 270 to 4,254 s each on 16 vCPUs (Intel Xeon).", "r²SCAN+rVV10 single point of a slab in our DFT code, 3 runs (99 to 243 atoms): 146 to 684 s each on 16 vCPUs (Intel Xeon)."]}